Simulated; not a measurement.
{"formula": "Y3TiBi5", "space_group": "P6_3/mcm", "property": "orbital make-up of the electronic states", "method": {"name": "r²SCAN+rVV10, with Löwdin's projections of the states", "program": "our DFT code", "known_error": "In our tests on 61 crystals, our DFT code and VASP agreed within 0.05 eV on a centre and 1 point on a share nine times in ten, but another choice of orbitals often changes a share by 10 to 60% of itself, and typically moves a centre by 0.1 eV, or by 0.3 for an early metal's d and 0.7 for a metal's p."}, "notes": ["Our DFT code projects the states on free atoms' orbitals, made orthogonal by Löwdin's method, and our own script averages over energy, so counts and shares are approximate.", "A shell's centre is the mean energy of the middle 80% of its filled states, over all its element's atoms, and its marks are the means around their 10% and 90% points. Its count includes its share of the bonds, so a formally empty shell has one too.", "Energies are from the Fermi level, and states are counted down to −17 eV. A shell may have gaps between its marks, so its centre is a mean and needn't be a level. Weight in a distant band can pull a mark far out, and the centre too.", "Densities of states are of both spins, and are converged to about 5%, except beside narrow peaks and in dips. Those at the Fermi level are averaged over about 0.1 eV, so beside a steep edge they take in its tail.", "The rest of the states lies in shells that aren't named, such as most elements' outer s, or in no orbital, as between the atoms. Most metals' empty p shells aren't projected on, so their neighbours' counts and shares take in part of that weight.", "The d shell of Y is wide enough to take in part of the neighbours' states, so its weight in the filled states and at the Fermi level can be too high.", "These states are calculated without spin–orbit coupling, which would split Bi 6p."], "values": {"filled_shells": {"Y 4d": {"electrons_per_atom": 2.1, "centre_eV": null, "lower_mark_eV": null, "upper_mark_eV": -0.7}, "Ti 3d": {"electrons_per_atom": 2.9, "centre_eV": -1.77, "lower_mark_eV": -4.4, "upper_mark_eV": -0.5}, "Bi 6s": {"electrons_per_atom": 1.7, "centre_eV": -11.18, "lower_mark_eV": -12.3, "upper_mark_eV": -7.9}, "Bi 6p": {"electrons_per_atom": 3.6, "centre_eV": -2.84, "lower_mark_eV": -4.8, "upper_mark_eV": -0.9}}, "states_at_the_fermi_level_per_eV_per_atom": 0.35, "mean_states_per_eV_per_atom_in_ranges_from_the_fermi_level": {"−1.5 to 0 eV": 0.55, "−0.3 to 0 eV": 0.26, "0 to 0.3 eV": 0.36, "0 to 1.5 eV": 0.79}, "shares_at_the_fermi_level_percent": {"Bi 6p": 47, "Y 4d": 28, "Ti 3d": 19, "Bi 6s": 2, "the rest": 4}, "states_at_the_fermi_level_per_eV_per_atom_of_its_element": {"Y 4d": 0.29, "Ti 3d": 0.59, "Bi 6s": 0.01, "Bi 6p": 0.3}}, "structure": {"cell": {"a": 9.425, "c": 6.324}, "sites": [["Y", "6g", 0.3811, 0, 0.25], ["Ti", "2b", 0, 0, 0], ["Bi", "4d", "1/3", "2/3", 0], ["Bi", "6g", 0.7406, 0, 0.25]], "relaxed_in": "r²SCAN+rVV10", "starting_structure": "a guess, made by putting other elements into another crystal's structure, and relaxing or resizing it with learned potentials"}, "ground_state": {"method": "r²SCAN+rVV10", "program": "our DFT code", "energy_above_hull_meV_per_atom": 72, "magnetic_order": "none"}, "notes_on_the_results": {"notes": ["Part of Y 4d lies far down, among the s bands, which pull its lower mark down to −8.8 eV, and can pull its centre too, which comes out at −2.69 eV, so neither is given as a value.", "Within 1.5 eV of the Fermi level the density of states, per eV and atom and averaged over about 0.1 eV, is highest (1.08) at +1.40 eV. Within 1.5 eV of the Fermi level it is lowest (0.24) at −0.20 eV."]}, "run_times": {"this_property": ["Our DFT code, r²SCAN+rVV10 single point with density of states (18 atoms, 150 k-points, 704-point k-mesh for the density of states): 48 s on 16 vCPUs (Intel Xeon)."]}}